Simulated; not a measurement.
{"material": "Fm-3m TmN(100) on Pnma MoO₃(100)", "family": "junctions of semiconductors and insulators", "design": {"substrate": "MoO3", "film": "TmN", "fit": 1}, "method": "One abrupt interface between two stoichiometric slabs in vacuum, at 0 K, with the film strained to the substrate. Indices are on the axes of each space group's standard setting. Each crystal was relaxed beforehand in r²SCAN+rVV10 in VASP. The learned potential PET-MAD ranked its faces and endings, and with D3 chose the arrangement, and but for magnetic metals and some other magnets set the film's thinning and inner displacements and each slab's far face, which DFT holds as they are. r²SCAN+rVV10 in our DFT code (PAW, 480 eV, dipole correction) relaxed up to 6 Å on each side of the interface, and the same atoms of each slab alone, for up to three pairs of endings. The values are those of the pair with the highest work of separation less the cost of its two cuts, which is the potential's less what the bare slabs gain in DFT. Band edges are those of the unstrained bulk crystals in HSE06, plus any spin–orbit shift from r²SCAN in VASP, lined up by the atoms' potentials in each slab's middle, and followed to the interface along any field there.", "check_against_measurements": {"summary": "The valence offsets were compared with published measurements on 103 pairs, whatever face was measured, and the conduction offsets on 40, many of them derived from measured gaps. They were 0.91 and 0.93 eV off (root mean square). Half of the valence offsets were within 0.38 eV, but 19 missed by over 1 eV, and the worst by 3.9 eV. Sorted afterwards, those with a face that is said to be made neutral by a partly filled plane, or with a warning of a field, did no better than predicting no change, and those with a gap of over 6 eV were about 1.2 eV off. The work and the dipole are unchecked. About a fifth of the library was added after this comparison: most of its magnets, ordered alloys and semimetals, every crystal of over 24 atoms, and those with Pr, Nd or a noble gas.", "properties": {"valence offset": {"bar": "missed, with a mean error in a change of 0.92 eV, against a bar of 0.35 and 1.76 for predicting no change", "least_change_taken_as_resolved": "0.95 eV"}, "conduction offset": {"bar": "missed, with a mean error in a change of 0.70 eV, against a bar of 0.35 and 1.42 for predicting no change", "least_change_taken_as_resolved": "0.95 eV"}}}, "known_limit": "Where our DFT code holds a lanthanide's 4f shell in the core, it uses pslibrary's PAW files with an added f projector. That projector was set by agreement with VASP, so a repeat in VASP isn't wholly independent.", "warnings": ["The 4f electrons of Tm are held in the core, as for a trivalent atom, by pslibrary's PAW files with an added f projector that was set by agreement with VASP.", "Nothing tests how far the two crystals would react in time, or whether this interface could be grown. Other faces, endings or oxygen contents can give very different values."], "caution": "Some of these results are doubtful; see the notes after them.", "substrate": {"formula": "MoO3", "space_group": "Pnma", "lattice_lengths_A": [13.616, 3.687, 3.901], "face": "(100)", "cells_in_the_ending": 1, "outer_planes_before_relaxing": "O, MoO at 1.8 Å, O at 2.2 Å", "on_the_relaxed_bare_face": "each element's outermost atom lies at a depth of 0.0 Å for O and 1.7 Å for Mo", "hse06_gap_eV": 3.2, "r2scan_rvv10_gap_without_spin_orbit_coupling_eV": 2.25, "spin_orbit_coupling_included": true, "bare_ionisation_energy_eV": 9.53, "bare_electron_affinity_eV": 6.32}, "film": {"formula": "TmN", "space_group": "Fm-3m", "lattice_lengths_A": [4.776, 4.776, 4.776], "face": "(100)", "cells_in_the_ending": 1, "outer_planes_before_relaxing": "TmN, TmN at 2.4 Å", "on_the_relaxed_bare_face": "each element's outermost atom lies at a depth of 0.0 Å for Tm and 0.0 Å for N", "note": "The lattice lengths are the unstrained crystal's, and the bare levels the strained film's.", "hse06_gap_eV": 0.94, "r2scan_rvv10_gap_without_spin_orbit_coupling_eV": 0.48, "spin_orbit_coupling_included": true, "bare_ionisation_energy_eV": 4.04, "bare_electron_affinity_eV": 3.11}, "fit": "5 cells of TmN(100) on 4 of MoO₃(100), with [031] along [010], in 57.5 Å² and 196 atoms; the film is strained by +3.3% and −2.4% in the plane and +0.0% along its normal", "values": {"valence_offset_eV": 2.77, "conduction_offset_eV": 0.51, "work_of_separation_J_per_m2": 0.96, "shortest_distance_across_A": 2.35, "interface_dipole_eV": -2.71, "alignment": "staggered (type II), with the lower conduction edge in MoO₃ and the higher valence edge in TmN"}, "standard_errors": {"valence_offset_eV": 0.2, "conduction_offset_eV": 0.2, "interface_dipole_eV": 0.2}, "definitions": {"valence_offset_eV": "The film's valence edge less the substrate's.", "conduction_offset_eV": "The film's conduction edge less the substrate's.", "work_of_separation_J_per_m2": "The energy to part the interface into two relaxed slabs, with the film still strained.", "shortest_distance_across_A": "The shortest distance between an atom of the substrate and one of the film.", "interface_dipole_eV": "How far joining raises the film's levels against the substrate's, from where a common vacuum level puts them.", "standard_errors": "Rough allowances for tied endings, a field in a slab, charge in r²SCAN's bands or a semimetal's gap on the k-mesh. They aren't statistical, and leave out the method's own error."}, "search": ["the learned potential PET-MAD, with D3's dispersion, relaxed 32 placings, and has a work of separation of 1.34 J/m² for this one", "MoO₃ ends, before relaxing and in one cell of its face, in O, MoO at 1.8 Å, O at 2.2 Å", "TmN ends, before relaxing and in one cell of its face, in TmN, TmN at 2.4 Å", "the potential has no spin, and was given Y in place of Tm"], "other_endings": [], "bonding": "shortest distance across 2.35 Å (Tm–O, the film's atom first); contacts within 1.17 times their covalent radii and 0.7 Å of both atoms' shortest: Tm–O 7.0 per nm² at 2.35–2.36 Å", "structure": {"cell_A": [[7.374, 0.0, 0.0], [0.0, 7.803, 0.0], [0.0, 0.0, 57.6]], "symbols": "O Mo O O O O Mo O O Mo O O O O Mo O O Mo O O O O Mo O O Mo O O O O Mo O O Mo O O O O Mo O O Mo O O O O Mo O O Mo O O O O Mo O O Mo O O O O Mo O O Mo O O O O Mo O O Mo O O O O Mo O O Mo O O O O Mo O O Mo O O O O Mo O Tm N Tm N Tm N Tm N Tm N Tm N Tm N Tm N Tm N Tm N Tm N Tm N Tm N Tm N Tm N Tm N Tm N Tm N Tm N Tm N Tm N Tm N Tm N Tm N Tm N Tm N Tm N Tm N Tm N Tm N Tm N Tm N Tm N Tm N Tm N Tm N Tm N Tm N Tm N Tm N Tm N Tm N Tm N Tm N Tm N Tm N Tm N Tm N Tm N Tm N", "substrate_atoms": 96, "positions_from_the_learned_potential_A": [[0.92, 0.11, 6.81], [0.92, 0.28, 8.47], [0.92, 2.02, 8.68], [2.76, 7.79, 9.01], [0.92, 3.9, 10.85], [2.76, 1.88, 11.15], [2.76, 3.61, 11.37], [2.77, 3.77, 13.04], [0.92, 1.82, 13.63], [0.92, 1.65, 15.3], [0.92, 3.82, 15.52], [2.77, 1.95, 15.83], [0.92, 1.95, 17.65], [2.77, 0.08, 17.96], [2.77, 2.25, 18.18], [2.77, 2.08, 19.85], [0.92, 0.13, 20.44], [0.94, 0.29, 22.1], [0.93, 2.03, 22.34], [2.79, 0.0, 22.72], [0.86, 3.93, 24.44], [2.74, 1.94, 24.77], [2.68, 3.67, 24.98], [2.39, 3.84, 26.68], [0.92, 4.01, 6.81], [0.92, 4.18, 8.47], [0.92, 5.92, 8.68], [2.76, 3.89, 9.01], [0.92, 0.0, 10.85], [2.76, 5.78, 11.15], [2.76, 7.51, 11.37], [2.77, 7.67, 13.04], [0.92, 5.72, 13.63], [0.92, 5.55, 15.3], [0.92, 7.72, 15.52], [2.77, 5.85, 15.83], [0.92, 5.85, 17.65], [2.77, 3.98, 17.96], [2.77, 6.15, 18.18], [2.77, 5.99, 19.85], [0.92, 4.04, 20.44], [0.9, 4.19, 22.1], [0.92, 5.93, 22.33], [2.76, 3.94, 22.74], [0.95, 7.78, 24.43], [2.77, 5.84, 24.95], [2.81, 7.59, 24.97], [2.82, 0.17, 26.66], [4.61, 0.11, 6.81], [4.61, 0.28, 8.47], [4.6, 2.02, 8.68], [6.45, 7.79, 9.01], [4.6, 3.9, 10.85], [6.45, 1.88, 11.15], [6.45, 3.61, 11.37], [6.45, 3.77, 13.04], [4.61, 1.82, 13.63], [4.61, 1.65, 15.3], [4.61, 3.82, 15.52], [6.45, 1.95, 15.83], [4.61, 1.95, 17.65], [6.45, 0.08, 17.96], [6.45, 2.25, 18.18], [6.45, 2.08, 19.85], [4.61, 0.13, 20.44], [4.63, 0.28, 22.1], [4.6, 2.02, 22.36], [6.47, 7.78, 22.69], [4.58, 3.9, 24.66], [6.46, 1.84, 24.7], [6.41, 3.55, 24.98], [6.46, 3.55, 26.71], [4.61, 4.01, 6.81], [4.61, 4.18, 8.47], [4.6, 5.92, 8.68], [6.45, 3.89, 9.01], [4.6, 0.0, 10.85], [6.45, 5.78, 11.15], [6.45, 7.51, 11.37], [6.45, 7.67, 13.04], [4.61, 5.72, 13.63], [4.61, 5.55, 15.3], [4.61, 7.72, 15.52], [6.45, 5.85, 15.83], [4.61, 5.85, 17.65], [6.45, 3.98, 17.96], [6.45, 6.15, 18.18], [6.45, 5.99, 19.85], [4.61, 4.04, 20.44], [4.59, 4.2, 22.08], [4.6, 5.94, 22.35], [6.41, 3.91, 22.68], [4.65, 7.8, 24.53], [6.45, 5.75, 24.88], [6.52, 7.49, 24.95], [6.73, 7.73, 26.65], [6.72, 5.01, 50.79], [0.08, 7.35, 50.74], [0.08, 7.36, 48.38], [6.72, 5.01, 48.4], [6.72, 5.02, 45.89], [0.08, 7.36, 45.89], [0.08, 7.36, 43.5], [6.72, 5.02, 43.5], [6.72, 5.02, 41.11], [0.08, 7.36, 41.11], [0.08, 7.36, 38.72], [6.72, 5.02, 38.72], [6.72, 5.02, 36.33], [0.08, 7.36, 36.33], [0.08, 7.36, 33.94], [6.72, 5.02, 33.94], [6.73, 5.01, 31.44], [0.08, 7.37, 31.52], [0.06, 7.35, 28.89], [6.73, 5.08, 29.16], [0.82, 1.89, 50.79], [1.56, 4.23, 50.74], [1.56, 4.24, 48.38], [0.82, 1.89, 48.4], [0.82, 1.89, 45.89], [1.56, 4.24, 45.89], [1.56, 4.24, 43.5], [0.82, 1.89, 43.5], [0.82, 1.89, 41.11], [1.56, 4.24, 41.11], [1.56, 4.24, 38.72], [0.82, 1.89, 38.72], [0.82, 1.89, 36.33], [1.56, 4.24, 36.33], [1.56, 4.24, 33.94], [0.82, 1.89, 33.94], [0.82, 1.89, 31.42], [1.56, 4.23, 31.52], [1.57, 4.22, 28.88], [0.83, 1.89, 29.13], [3.77, 3.45, 50.79], [4.51, 5.79, 50.74], [4.51, 5.8, 48.38], [3.77, 3.45, 48.4], [3.77, 3.46, 45.89], [4.51, 5.8, 45.89], [4.51, 5.8, 43.5], [3.77, 3.46, 43.5], [3.77, 3.46, 41.11], [4.51, 5.8, 41.11], [4.51, 5.8, 38.72], [3.77, 3.46, 38.72], [3.77, 3.46, 36.33], [4.51, 5.8, 36.33], [4.51, 5.8, 33.94], [3.77, 3.46, 33.94], [3.77, 3.44, 31.43], [4.51, 5.8, 31.46], [4.5, 5.79, 29.03], [3.81, 3.44, 29.15], [5.24, 0.33, 50.79], [5.98, 2.67, 50.74], [5.98, 2.68, 48.38], [5.24, 0.33, 48.4], [5.24, 0.33, 45.89], [5.98, 2.67, 45.89], [5.98, 2.67, 43.5], [5.24, 0.33, 43.5], [5.24, 0.33, 41.11], [5.98, 2.67, 41.11], [5.98, 2.67, 38.72], [5.24, 0.33, 38.72], [5.24, 0.33, 36.33], [5.98, 2.67, 36.33], [5.98, 2.67, 33.94], [5.24, 0.33, 33.94], [5.24, 0.34, 31.43], [5.99, 2.68, 31.5], [6.0, 2.68, 28.9], [5.21, 0.35, 29.15], [2.29, 6.57, 50.79], [3.03, 1.11, 50.74], [3.03, 1.11, 48.38], [2.29, 6.57, 48.4], [2.29, 6.58, 45.89], [3.03, 1.11, 45.89], [3.03, 1.11, 43.5], [2.29, 6.58, 43.5], [2.29, 6.58, 41.11], [3.03, 1.11, 41.11], [3.03, 1.11, 38.72], [2.29, 6.58, 38.72], [2.29, 6.58, 36.33], [3.03, 1.11, 36.33], [3.03, 1.11, 33.94], [2.29, 6.58, 33.94], [2.28, 6.58, 31.43], [3.03, 1.11, 31.52], [3.02, 1.08, 28.87], [2.28, 6.52, 29.15]], "relaxed_positions_A": [[0.92, 0.11, 6.81], [0.92, 0.28, 8.47], [0.92, 2.02, 8.68], [2.76, 7.79, 9.01], [0.92, 3.9, 10.85], [2.76, 1.88, 11.15], [2.76, 3.61, 11.37], [2.77, 3.77, 13.04], [0.92, 1.82, 13.63], [0.92, 1.65, 15.3], [0.92, 3.82, 15.52], [2.77, 1.95, 15.83], [0.92, 1.95, 17.65], [2.77, 0.08, 17.96], [2.77, 2.25, 18.18], [2.77, 2.08, 19.85], [0.92, 0.13, 20.44], [0.94, 0.32, 22.1], [0.92, 2.04, 22.31], [2.79, 0.03, 22.66], [0.85, 3.91, 24.39], [2.76, 1.97, 24.74], [2.68, 3.75, 24.96], [2.4, 3.83, 26.65], [0.92, 4.01, 6.81], [0.92, 4.18, 8.47], [0.92, 5.92, 8.68], [2.76, 3.89, 9.01], [0.92, 0.0, 10.85], [2.76, 5.78, 11.15], [2.76, 7.51, 11.37], [2.77, 7.67, 13.04], [0.92, 5.72, 13.63], [0.92, 5.55, 15.3], [0.92, 7.72, 15.52], [2.77, 5.85, 15.83], [0.92, 5.85, 17.65], [2.77, 3.98, 17.96], [2.77, 6.15, 18.18], [2.77, 5.99, 19.85], [0.92, 4.04, 20.44], [0.89, 4.22, 22.1], [0.91, 5.95, 22.3], [2.74, 3.96, 22.67], [0.96, 7.75, 24.38], [2.78, 5.86, 24.94], [2.81, 7.67, 24.97], [2.84, 0.2, 26.65], [4.61, 0.11, 6.81], [4.61, 0.28, 8.47], [4.6, 2.02, 8.68], [6.45, 7.79, 9.01], [4.6, 3.9, 10.85], [6.45, 1.88, 11.15], [6.45, 3.61, 11.37], [6.45, 3.77, 13.04], [4.61, 1.82, 13.63], [4.61, 1.65, 15.3], [4.61, 3.82, 15.52], [6.45, 1.95, 15.83], [4.61, 1.95, 17.65], [6.45, 0.08, 17.96], [6.45, 2.25, 18.18], [6.45, 2.08, 19.85], [4.61, 0.13, 20.44], [4.63, 0.31, 22.1], [4.61, 2.04, 22.31], [6.47, 7.8, 22.64], [4.58, 3.9, 24.46], [6.45, 1.86, 24.7], [6.4, 3.62, 24.97], [6.35, 3.56, 26.68], [4.61, 4.01, 6.81], [4.61, 4.18, 8.47], [4.6, 5.92, 8.68], [6.45, 3.89, 9.01], [4.6, 0.0, 10.85], [6.45, 5.78, 11.15], [6.45, 7.51, 11.37], [6.45, 7.67, 13.04], [4.61, 5.72, 13.63], [4.61, 5.55, 15.3], [4.61, 7.72, 15.52], [6.45, 5.85, 15.83], [4.61, 5.85, 17.65], [6.45, 3.98, 17.96], [6.45, 6.15, 18.18], [6.45, 5.99, 19.85], [4.61, 4.04, 20.44], [4.59, 4.22, 22.1], [4.6, 5.95, 22.31], [6.42, 3.93, 22.62], [4.65, 7.78, 24.44], [6.43, 5.78, 24.9], [6.52, 7.56, 24.96], [6.76, 7.76, 26.65], [6.76, 5.02, 50.5], [0.13, 7.36, 50.45], [0.13, 7.36, 48.09], [6.76, 5.02, 48.11], [6.76, 5.02, 45.6], [0.13, 7.36, 45.6], [0.13, 7.36, 43.21], [6.76, 5.02, 43.21], [6.76, 5.02, 40.82], [0.13, 7.36, 40.82], [0.13, 7.36, 38.43], [6.76, 5.02, 38.43], [6.76, 5.02, 36.04], [0.13, 7.36, 36.04], [0.13, 7.36, 33.65], [6.76, 5.02, 33.65], [6.78, 5.02, 31.27], [0.12, 7.38, 31.29], [0.11, 7.36, 28.85], [6.79, 5.1, 29.03], [0.86, 1.9, 50.5], [1.6, 4.24, 50.45], [1.6, 4.24, 48.09], [0.86, 1.9, 48.11], [0.87, 1.9, 45.6], [1.6, 4.24, 45.6], [1.6, 4.24, 43.21], [0.87, 1.9, 43.21], [0.87, 1.9, 40.82], [1.6, 4.24, 40.82], [1.6, 4.24, 38.43], [0.87, 1.9, 38.43], [0.87, 1.9, 36.04], [1.6, 4.24, 36.04], [1.6, 4.24, 33.65], [0.87, 1.9, 33.65], [0.87, 1.9, 31.25], [1.61, 4.23, 31.29], [1.62, 4.25, 28.84], [0.87, 1.91, 29.0], [3.81, 3.46, 50.5], [4.55, 5.8, 50.45], [4.55, 5.8, 48.09], [3.81, 3.46, 48.11], [3.81, 3.46, 45.6], [4.55, 5.8, 45.6], [4.55, 5.8, 43.21], [3.81, 3.46, 43.21], [3.81, 3.46, 40.82], [4.55, 5.8, 40.82], [4.55, 5.8, 38.43], [3.81, 3.46, 38.43], [3.81, 3.46, 36.04], [4.55, 5.8, 36.04], [4.55, 5.8, 33.65], [3.81, 3.46, 33.65], [3.81, 3.45, 31.26], [4.55, 5.8, 31.26], [4.55, 5.8, 28.94], [3.87, 3.47, 29.02], [5.29, 0.34, 50.5], [6.03, 2.68, 50.45], [6.03, 2.68, 48.09], [5.29, 0.34, 48.11], [5.29, 0.34, 45.6], [6.03, 2.68, 45.6], [6.03, 2.68, 43.21], [5.29, 0.34, 43.21], [5.29, 0.34, 40.82], [6.03, 2.68, 40.82], [6.03, 2.68, 38.43], [5.29, 0.34, 38.43], [5.29, 0.34, 36.04], [6.03, 2.68, 36.04], [6.03, 2.68, 33.65], [5.29, 0.34, 33.65], [5.29, 0.35, 31.26], [6.03, 2.69, 31.28], [6.03, 2.69, 28.84], [5.25, 0.36, 29.02], [2.34, 6.58, 50.5], [3.08, 1.12, 50.45], [3.08, 1.12, 48.09], [2.34, 6.58, 48.11], [2.34, 6.58, 45.6], [3.08, 1.12, 45.6], [3.08, 1.12, 43.21], [2.34, 6.58, 43.21], [2.34, 6.58, 40.82], [3.08, 1.12, 40.82], [3.08, 1.12, 38.43], [2.34, 6.58, 38.43], [2.34, 6.58, 36.04], [3.08, 1.12, 36.04], [3.08, 1.12, 33.65], [2.34, 6.58, 33.65], [2.33, 6.59, 31.26], [3.07, 1.11, 31.28], [3.07, 1.09, 28.82], [2.33, 6.54, 29.02]], "largest_force_eV_per_A": 0.068}, "notes_on_the_results": {"warnings": ["The slab of TmN carries a field, by which its levels are put 0.31 eV higher at the interface than in its middle. The values are less sure for that.", "In r²SCAN's narrower gaps the two crystals' bands overlap, so charge that passes between them may make the offsets too small."]}, "run_times": ["structure search with the learned potential PET-MAD and D3 (196 atoms): 353 s on 16 vCPUs (Intel Xeon).", "r²SCAN+rVV10 potentials and edges of a bulk crystal in our DFT code, 2 runs (2 to 16 atoms): 4 to 6 s each on 16 vCPUs (AMD EPYC).", "HSE06 band edges of a bulk crystal in our DFT code (16 atoms): 13 s on 16 vCPUs (Intel Xeon).", "HSE06 band edges of a bulk crystal in our DFT code (2 atoms): 7 s on 16 vCPUs (AMD EPYC).", "r²SCAN+rVV10 relaxation of a slab in our DFT code, 3 runs (96 to 196 atoms): 107 to 2,263 s each on 16 vCPUs (Intel Xeon).", "r²SCAN+rVV10 single point of a slab in our DFT code, 3 runs (96 to 196 atoms): 59 to 741 s each on 16 vCPUs (AMD EPYC, Intel Xeon)."]}